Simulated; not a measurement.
{"formula": "La6CrGe2Se14", "space_group": "P1", "property": "effective masses", "method": {"name": "r²SCAN+rVV10 without spin–orbit coupling or phonons, as the bare bands' conductivity masses, averaged over each edge's carriers at 300 K", "program": "The DFT code and BoltzTraP2 26.3.1", "known_error": "We have no test on magnets or on bands as narrow as its holes', whose masses depend strongly on the functional, and whose real carriers often hop as small polarons."}, "notes": ["A carrier's mass is the harmonic mean over directions.", "The distance to the next band is the least at one k-point, among the states within 0.1 eV of the edge.", "A density-of-states mass is that of one band with both spins which would hold as many carriers.", "The moments are held in their order, which a real crystal may have lost at 300 K. Another order, even of nearly the same energy, can halve or double a heavy mass.", "Coordinates of k are in the reciprocal axes of the conventional cell.", "The remaining notes are on the crystal's structure and ground state.", "Without a U, the gap in r²SCAN+rVV10 of a compound with moments on an open d shell can be several times too narrow.", "r²SCAN+rVV10 can choose the wrong magnetic order, or give one to a crystal that really has none."], "caution": "Some of these results are doubtful; see the notes after them.", "values": {"electron_mass_mₑ": 2.3, "electron_masses_by_direction_mₑ": {"at 19° from [110]": 1.7, "at 27° from a": 2.1, "at 10° from c": 3.9}, "electron_density_of_states_mass_mₑ": 2.2, "effective_density_of_conduction_states_at_300_K_per_cm3": 8.2e+19, "conduction_bottom_at": "zone-boundary point k = (0.5, 0.5, −0.5)", "distance_to_the_next_conduction_band_of_its_spin_eV": 0.1, "distance_to_the_conduction_bottom_of_the_other_spin_eV": 0.07, "hole_mass_mₑ": 6.9, "hole_masses_by_direction_mₑ": {"at 7° from [1−1−1]": 4.4, "at 15° from [110]": 7.9, "at 16° from [101]": 13}, "hole_density_of_states_mass_mₑ": 4.1, "effective_density_of_valence_states_at_300_K_per_cm3": 2.1e+20, "valence_top_at": "near k = (0.04, −0.54, 0.21)", "distance_to_the_next_valence_band_of_its_spin_eV": 0.93, "distance_to_the_valence_top_of_the_other_spin_eV": 1.09}, "structure": {"cell": {"a": 6.095, "b": 10.625, "c": 10.753, "alpha": 119.24, "beta": 90.44, "gamma": 90.03}, "sites": [["La", "1a", 0, 0, 0], ["La", "1a", 0.0016, 0.4183, 0.507], ["La", "1a", 0.0048, 0.9001, 0.4129], ["La", "1a", 0.4967, 0.1276, 0.7677], ["La", "1a", 0.4983, 0.6458, 0.8637], ["La", "1a", 0.5013, 0.5423, 0.2745], ["Cr", "1a", 0.7329, 0.7721, 0.636], ["Ge", "1a", 0.0817, 0.4421, 0.9703], ["Ge", "1a", 0.5885, 0.1033, 0.3047], ["Se", "1a", 0.2081, 0.1075, 0.3083], ["Se", "1a", 0.2303, 0.3564, 0.7391], ["Se", "1a", 0.2334, 0.6757, 0.1146], ["Se", "1a", 0.2346, 0.289, 0.0501], ["Se", "1a", 0.4844, 0.9394, 0.8988], ["Se", "1a", 0.5012, 0.8567, 0.4837], ["Se", "1a", 0.5027, 0.5334, 0.5502], ["Se", "1a", 0.7018, 0.4376, 0.9669], ["Se", "1a", 0.737, 0.87, 0.161], ["Se", "1a", 0.7391, 0.1896, 0.5359], ["Se", "1a", 0.7387, 0.2538, 0.2214], ["Se", "1a", 0.9658, 0.0102, 0.7275], ["Se", "1a", 0.9659, 0.6852, 0.7875], ["Se", "1a", 0.9828, 0.6067, 0.3754]], "relaxed_in": "r²SCAN+rVV10", "starting_structure": "a guess, made by putting other elements into another crystal's structure, and relaxing or resizing it with learned potentials"}, "ground_state": {"method": "r²SCAN+rVV10", "program": "dft", "energy_above_hull_meV_per_atom": 6, "magnetic_order": "ferromagnetic", "kind_of_order_is_decided_in_this_method": false}, "notes_on_the_results": {"notes": ["HSE06 puts the conduction bottom near k = (0.33, 0, 0), so the electrons' masses may differ from these.", "HSE06 puts the valence top at zone-boundary point k = (0, 0.5, 0), so the holes' masses may differ from these.", "The gap of these bands, 0.51 eV, is well under HSE06's, 1.54, but HSE06 can overstate the gaps of such compounds, so either may be the nearer.", "The real crystal may be a metal, without these band edges.", "The remaining notes are on the crystal's structure and ground state.", "The crystal's relaxation began in space group P3 with 23 atoms in the primitive cell, and didn't keep that symmetry.", "The magnetic order is undecided, since the lowest states are too close to rank with confidence."]}, "run_times": {"this_property": ["r²SCAN+rVV10 single point with band energies, 6 runs (23 atoms, 72 k-points, spin-polarised): from 84 s (bands at 2 k-points) to 9.4 min (bands at 320 k-points) on 16 vCPUs (AMD EPYC), summing to 34 min.", "BoltzTraP2, band interpolation and Boltzmann transport (23 atoms, 7 bands, 565 irreducible k-points): 8 s on 4 vCPUs (Intel Xeon).", "Together these used 9.1 vCPU-hours."]}}